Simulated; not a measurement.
{"material": "Pnma Sb₂S₃(100) on F-43m BeTe(110)", "family": "junctions of semiconductors and insulators", "design": {"substrate": "BeTe", "film": "Sb2S3", "fit": 1}, "method": "One abrupt interface between two stoichiometric slabs in vacuum, at 0 K, with the film strained to the substrate. Indices are on the axes of each space group's standard setting. Each crystal was relaxed beforehand in r²SCAN+rVV10 in VASP. The learned potential PET-MAD ranked its faces and endings, and with D3 chose the arrangement, and but for magnetic metals and some other magnets set the film's thinning and inner displacements and each slab's far face, which DFT holds as they are. r²SCAN+rVV10 in our DFT code (PAW, 480 eV, dipole correction) relaxed up to 6 Å on each side of the interface, and the same atoms of each slab alone, for up to three pairs of endings. The values are those of the pair with the highest work of separation less the cost of its two cuts, which is the potential's less what the bare slabs gain in DFT. Band edges are those of the unstrained bulk crystals in HSE06, plus any spin–orbit shift from r²SCAN in VASP, lined up by the atoms' potentials in each slab's middle, and followed to the interface along any field there.", "check_against_measurements": {"summary": "The valence offsets were compared with published measurements on 103 pairs, whatever face was measured, and the conduction offsets on 40, many of them derived from measured gaps. They were 0.91 and 0.93 eV off (root mean square). Half of the valence offsets were within 0.38 eV, but 19 missed by over 1 eV, and the worst by 3.9 eV. Sorted afterwards, those with a face that is said to be made neutral by a partly filled plane, or with a warning of a field, did no better than predicting no change, and those with a gap of over 6 eV were about 1.2 eV off. The work and the dipole are unchecked. About a fifth of the library was added after this comparison: most of its magnets, ordered alloys and semimetals, every crystal of over 24 atoms, and those with Pr, Nd or a noble gas.", "properties": {"valence offset": {"bar": "missed, with a mean error in a change of 0.92 eV, against a bar of 0.35 and 1.76 for predicting no change", "least_change_taken_as_resolved": "0.95 eV"}, "conduction offset": {"bar": "missed, with a mean error in a change of 0.70 eV, against a bar of 0.35 and 1.42 for predicting no change", "least_change_taken_as_resolved": "0.95 eV"}}}, "known_limit": "Our DFT code often warns that a k-mesh, which is shifted off Γ, lacks the crystal's symmetry. For 107 bulk crystals with that warning, the HSE06 gaps were within 0.1 eV of VASP's. Its effect on the slabs is untested.", "warnings": ["Nothing tests how far the two crystals would react in time, or whether this interface could be grown. Other faces, endings or oxygen contents can give very different values."], "substrate": {"formula": "BeTe", "space_group": "F-43m", "lattice_lengths_A": [5.645, 5.645, 5.645], "face": "(110)", "cells_in_the_ending": 1, "outer_planes_before_relaxing": "BeTe, BeTe at 2.0 Å", "on_the_relaxed_bare_face": "each element's outermost atom lies at a depth of 0.0 Å for Te and 0.6 Å for Be", "hse06_gap_eV": 2.38, "r2scan_rvv10_gap_without_spin_orbit_coupling_eV": 2.3, "spin_orbit_coupling_included": true, "bare_ionisation_energy_eV": 5.42, "bare_electron_affinity_eV": 3.03}, "film": {"formula": "Sb2S3", "space_group": "Pnma", "lattice_lengths_A": [11.443, 3.839, 11.22], "face": "(100)", "cells_in_the_ending": 1, "outer_planes_before_relaxing": "S, SbS at 0.8 Å, SbS at 1.9 Å, SbS at 2.8 Å", "on_the_relaxed_bare_face": "each element's outermost atom lies at a depth of 0.0 Å for S and 0.7 Å for Sb", "note": "The lattice lengths are the unstrained crystal's, and the bare levels the strained film's.", "hse06_gap_eV": 1.78, "r2scan_rvv10_gap_without_spin_orbit_coupling_eV": 1.47, "spin_orbit_coupling_included": true, "bare_ionisation_energy_eV": 5.84, "bare_electron_affinity_eV": 4.06}, "fit": "1 cell of Sb₂S₃(100) on 2 of BeTe(110), with [010] along [1-10], in 45.1 Å² and 80 atoms; the film is strained by +4.0% and +0.6% in the plane and −1.7% along its normal", "values": {"valence_offset_eV": -1.41, "conduction_offset_eV": -2.01, "work_of_separation_J_per_m2": 0.3, "shortest_distance_across_A": 2.16, "interface_dipole_eV": -0.99, "alignment": "staggered (type II), with the lower conduction edge in Sb₂S₃ and the higher valence edge in BeTe"}, "standard_errors": {}, "definitions": {"valence_offset_eV": "The film's valence edge less the substrate's.", "conduction_offset_eV": "The film's conduction edge less the substrate's.", "work_of_separation_J_per_m2": "The energy to part the interface into two relaxed slabs, with the film still strained.", "shortest_distance_across_A": "The shortest distance between an atom of the substrate and one of the film.", "interface_dipole_eV": "How far joining raises the film's levels against the substrate's, from where a common vacuum level puts them."}, "search": ["the learned potential PET-MAD, with D3's dispersion, relaxed 32 placings, and has a work of separation of 0.36 J/m² for this one", "BeTe ends, before relaxing and in one cell of its face, in BeTe, BeTe at 2.0 Å", "Sb₂S₃ ends, before relaxing and in one cell of its face, in S, SbS at 0.8 Å, SbS at 1.9 Å, SbS at 2.8 Å"], "other_endings": [], "bonding": "shortest distance across 2.16 Å (S–Be, the film's atom first); contacts within 1.17 times their covalent radii and 0.7 Å of both atoms' shortest: S–Be 2.2 per nm² at 2.16 Å", "structure": {"cell_A": [[3.992, 0.0, 0.0], [0.0, 11.29, 0.0], [0.0, 0.0, 56.0]], "symbols": "Be Te Be Te Be Te Be Te Be Te Be Te Be Te Be Te Be Te Be Te Be Te Be Te Be Te Be Te Be Te Be Te Be Te Be Te Be Te Be Te S Sb S S Sb Sb S S Sb S S Sb S S Sb Sb S S Sb S S Sb S S Sb Sb S S Sb S S Sb S S Sb Sb S S Sb S", "substrate_atoms": 40, "positions_from_the_learned_potential_A": [[2.0, 2.41, 7.7], [0.01, 1.3, 7.06], [0.0, 0.01, 9.14], [2.0, 4.24, 9.22], [2.0, 2.81, 11.21], [0.0, 1.4, 11.18], [0.0, 0.0, 13.18], [2.0, 4.23, 13.18], [2.0, 2.82, 15.18], [0.0, 1.41, 15.18], [0.0, 0.0, 17.17], [2.0, 4.23, 17.17], [2.0, 2.82, 19.17], [0.0, 1.41, 19.17], [0.0, 0.04, 21.22], [2.0, 4.18, 21.18], [2.0, 2.78, 23.24], [0.0, 1.37, 23.3], [0.0, 11.0, 25.24], [1.99, 4.26, 25.27], [2.0, 8.06, 7.7], [0.01, 6.95, 7.06], [0.0, 5.66, 9.14], [2.0, 9.88, 9.22], [2.0, 8.46, 11.21], [0.0, 7.04, 11.18], [0.0, 5.64, 13.18], [2.0, 9.88, 13.18], [2.0, 8.47, 15.18], [0.0, 7.06, 15.18], [0.0, 5.64, 17.17], [2.0, 9.88, 17.17], [2.0, 8.47, 19.17], [0.0, 7.06, 19.17], [3.99, 5.59, 21.12], [2.0, 9.91, 21.12], [2.0, 8.49, 23.09], [0.0, 7.07, 23.03], [3.99, 5.36, 24.63], [2.0, 9.65, 25.12], [2.07, 5.83, 48.94], [0.08, 7.45, 48.31], [0.08, 3.01, 48.19], [2.07, 9.34, 47.25], [2.07, 4.07, 47.03], [0.07, 0.24, 46.4], [0.08, 6.62, 46.03], [2.07, 1.54, 45.39], [2.06, 8.34, 45.01], [0.07, 10.08, 44.37], [2.07, 4.35, 43.34], [0.07, 2.64, 42.73], [0.07, 7.13, 42.43], [2.07, 0.88, 41.66], [2.07, 5.92, 41.37], [0.08, 9.88, 40.76], [0.07, 3.61, 40.48], [2.07, 8.66, 39.71], [2.06, 1.85, 39.41], [0.08, 0.14, 38.77], [2.07, 5.79, 37.72], [0.08, 7.5, 37.12], [0.08, 3.02, 36.81], [2.07, 9.27, 36.04], [2.07, 4.23, 35.74], [0.08, 0.25, 35.12], [0.08, 6.55, 34.85], [2.08, 1.48, 34.07], [2.07, 8.31, 33.78], [0.08, 10.01, 33.12], [1.99, 4.29, 32.08], [3.84, 2.5, 31.36], [0.0, 7.02, 31.17], [1.99, 0.92, 30.24], [1.99, 5.63, 30.02], [0.01, 9.18, 29.8], [3.98, 3.74, 29.2], [2.0, 8.45, 28.44], [2.0, 1.84, 27.95], [0.0, 0.3, 27.29]], "relaxed_positions_A": [[2.0, 2.41, 7.7], [0.01, 1.3, 7.06], [0.0, 0.01, 9.14], [2.0, 4.24, 9.22], [2.0, 2.81, 11.21], [0.0, 1.4, 11.18], [0.0, 0.0, 13.18], [2.0, 4.23, 13.18], [2.0, 2.82, 15.18], [0.0, 1.41, 15.18], [0.0, 0.0, 17.17], [2.0, 4.23, 17.17], [2.0, 2.82, 19.17], [0.0, 1.41, 19.17], [0.0, 0.03, 21.21], [2.0, 4.19, 21.19], [2.0, 2.8, 23.23], [0.0, 1.38, 23.29], [0.01, 11.02, 25.17], [2.0, 4.26, 25.3], [2.0, 8.06, 7.7], [0.01, 6.95, 7.06], [0.0, 5.66, 9.14], [2.0, 9.88, 9.22], [2.0, 8.46, 11.21], [0.0, 7.04, 11.18], [0.0, 5.64, 13.18], [2.0, 9.88, 13.18], [2.0, 8.47, 15.18], [0.0, 7.06, 15.18], [0.0, 5.64, 17.17], [2.0, 9.88, 17.17], [2.0, 8.47, 19.17], [0.0, 7.06, 19.17], [3.99, 5.6, 21.12], [2.0, 9.91, 21.14], [2.0, 8.48, 23.09], [0.0, 7.07, 23.05], [3.99, 5.37, 24.66], [2.0, 9.66, 25.13], [2.08, 5.82, 48.94], [0.09, 7.45, 48.31], [0.09, 3.01, 48.19], [2.08, 9.34, 47.24], [2.08, 4.07, 47.03], [0.08, 0.24, 46.4], [0.09, 6.62, 46.03], [2.08, 1.53, 45.39], [2.07, 8.34, 45.01], [0.08, 10.08, 44.37], [2.08, 4.35, 43.34], [0.08, 2.64, 42.73], [0.08, 7.13, 42.42], [2.08, 0.87, 41.66], [2.08, 5.92, 41.37], [0.08, 9.88, 40.75], [0.08, 3.61, 40.48], [2.08, 8.66, 39.7], [2.07, 1.85, 39.4], [0.09, 0.14, 38.77], [2.08, 5.78, 37.72], [0.09, 7.5, 37.11], [0.09, 3.02, 36.8], [2.08, 9.27, 36.04], [2.08, 4.22, 35.74], [0.09, 0.25, 35.12], [0.09, 6.55, 34.84], [2.08, 1.48, 34.06], [2.08, 8.31, 33.78], [0.08, 10.01, 33.12], [1.99, 4.32, 32.12], [3.75, 2.51, 31.36], [0.0, 7.08, 31.18], [1.98, 0.94, 30.25], [1.99, 5.64, 30.05], [0.01, 9.23, 29.79], [3.97, 3.78, 29.23], [2.01, 8.49, 28.41], [2.0, 1.86, 27.91], [0.01, 0.32, 27.25]], "largest_force_eV_per_A": 0.013}, "run_times": ["structure search with the learned potential PET-MAD and D3 (80 atoms): 126 s on 16 vCPUs (Intel Xeon).", "r²SCAN+rVV10 potentials and edges of a bulk crystal in our DFT code, 2 runs (2 to 20 atoms): 4 to 6 s each on 16 vCPUs (AMD EPYC).", "HSE06 band edges of a bulk crystal in our DFT code, 2 runs (2 to 20 atoms): 6 to 18 s each on 16 vCPUs (AMD EPYC, Intel Xeon).", "r²SCAN+rVV10 relaxation of a slab in our DFT code, 3 runs (40 to 80 atoms): 29 to 152 s each on 16 vCPUs (Intel Xeon).", "r²SCAN+rVV10 single point of a slab in our DFT code, 3 runs (40 to 80 atoms): 33 to 103 s each on 16 vCPUs (Intel Xeon)."]}